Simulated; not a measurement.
{"series": "The midpoint of the slip by 1/6[1 1 -2] on (1 1 1) in fcc Cu(1−x)In(x)", "what_changes": "the composition", "about": "These values are gathered from the members' own records, and the series may have further members that aren't given here. A pair of members is compared in the methods that have both. The methods disagree on it if two put it in opposite orders, each by more than any stated margin, and it's otherwise too close to tell if one is within that margin. Signs are counted likewise. A percentage is null where the mean size is within the margin. Agreement between methods doesn't show that they're right.", "quantities": [{"quantity": "the fault's energy, in mJ/m²", "methods_and_checks": ["r²SCAN relaxed a member in the DFT code, with plane waves and PAW, and any other functional is a single point on that structure, scaled to its own volume but for HSE06 and TASK. The energy of slip hasn't been checked against measurements."], "members": [{"member": "x = 0", "r2SCAN": 185.0, "PBEsol": 190.0, "RPBE": 151.0}, {"member": "x = 0.083", "note": "Its 3 quasirandom cells span 5.2 mJ/m².", "r2SCAN": 128.0, "PBEsol": 132.0, "RPBE": 106.0}], "agreement": {"margin": 3.0, "all methods": {"on_each_member's_sign": {"agree": 2, "disagree": 0}, "on_each_pair's_order": {"agree": 1, "disagree": 0}}, "PBEsol against r2SCAN": {"on_each_member's_sign": {"agree": 2, "disagree": 0}, "on_each_pair's_order": {"agree": 1, "disagree": 0}, "mean_difference": 4.5, "mean_absolute_difference_as_percent_of_the_mean_size": 2.9, "mean_absolute_difference_in_changes_between_members_as_percent_of_their_mean_size": 1.8}, "RPBE against r2SCAN": {"on_each_member's_sign": {"agree": 2, "disagree": 0}, "on_each_pair's_order": {"agree": 1, "disagree": 0}, "mean_difference": -28.0, "mean_absolute_difference_as_percent_of_the_mean_size": 17.9, "mean_absolute_difference_in_changes_between_members_as_percent_of_their_mean_size": 21.1}}}]}